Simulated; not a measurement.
{"material": "F-43m InP(110) on R3m CsGeI₃(11-20)", "family": "junctions of semiconductors and insulators", "design": {"substrate": "CsGeI3", "film": "InP", "fit": 1}, "method": "One abrupt interface between two stoichiometric slabs in vacuum, at 0 K, with the film strained to the substrate. Indices are on the axes of each space group's standard setting. Each crystal was relaxed beforehand in r²SCAN+rVV10 in VASP. The learned potential PET-MAD ranked its faces and endings, and with D3 chose the arrangement, and but for magnetic metals and some other magnets set the film's thinning and inner displacements and each slab's far face, which DFT holds as they are. r²SCAN+rVV10 in our DFT code (PAW, 480 eV, dipole correction) relaxed up to 6 Å on each side of the interface, and the same atoms of each slab alone, for up to three pairs of endings. The values are those of the pair with the highest work of separation less the cost of its two cuts, which is the potential's less what the bare slabs gain in DFT. Band edges are those of the unstrained bulk crystals in HSE06, plus any spin–orbit shift from r²SCAN in VASP, lined up by the atoms' potentials in each slab's middle, and followed to the interface along any field there.", "check_against_measurements": {"summary": "The valence offsets were compared with published measurements on 103 pairs, whatever face was measured, and the conduction offsets on 40, many of them derived from measured gaps. They were 0.91 and 0.93 eV off (root mean square). Half of the valence offsets were within 0.38 eV, but 19 missed by over 1 eV, and the worst by 3.9 eV. Sorted afterwards, those with a face that is said to be made neutral by a partly filled plane, or with a warning of a field, did no better than predicting no change, and those with a gap of over 6 eV were about 1.2 eV off. The work and the dipole are unchecked. About a fifth of the library was added after this comparison: most of its magnets, ordered alloys and semimetals, every crystal of over 24 atoms, and those with Pr, Nd or a noble gas.", "properties": {"valence offset": {"bar": "missed, with a mean error in a change of 0.92 eV, against a bar of 0.35 and 1.76 for predicting no change", "least_change_taken_as_resolved": "0.95 eV"}, "conduction offset": {"bar": "missed, with a mean error in a change of 0.70 eV, against a bar of 0.35 and 1.42 for predicting no change", "least_change_taken_as_resolved": "0.95 eV"}}}, "known_limit": "Our DFT code often warns that a k-mesh, which is shifted off Γ, lacks the crystal's symmetry. For 107 bulk crystals with that warning, the HSE06 gaps were within 0.1 eV of VASP's. Its effect on the slabs is untested.", "warnings": ["Nothing tests how far the two crystals would react in time, or whether this interface could be grown. Other faces, endings or oxygen contents can give very different values."], "caution": "Some of these results are doubtful; see the notes after them.", "substrate": {"formula": "CsGeI3", "space_group": "R3m", "lattice_lengths_A": [8.339, 8.339, 10.515], "face": "(11-20)", "cells_in_the_ending": 1, "outer_planes_before_relaxing": "I, CsGeI at 2.1 Å (the cut goes through a plane of I₂, and leaves it partly filled, with I)", "on_the_relaxed_bare_face": "each element's outermost atom lies at a depth of 0.0 Å for I, 1.6 Å for Ge and 2.1 Å for Cs", "hse06_gap_eV": 1.07, "r2scan_rvv10_gap_without_spin_orbit_coupling_eV": 0.84, "spin_orbit_coupling_included": true, "bare_ionisation_energy_eV": 5.2, "bare_electron_affinity_eV": 4.13}, "film": {"formula": "InP", "space_group": "F-43m", "lattice_lengths_A": [5.886, 5.886, 5.886], "face": "(110)", "cells_in_the_ending": 1, "outer_planes_before_relaxing": "InP, InP at 2.1 Å", "on_the_relaxed_bare_face": "each element's outermost atom lies at a depth of 0.0 Å for P and 0.7 Å for In", "note": "The lattice lengths are the unstrained crystal's, and the bare levels the strained film's.", "hse06_gap_eV": 1.38, "r2scan_rvv10_gap_without_spin_orbit_coupling_eV": 1.06, "spin_orbit_coupling_included": true, "bare_ionisation_energy_eV": 5.65, "bare_electron_affinity_eV": 4.27}, "fit": "2 cells of InP(110) on 1 of CsGeI₃(11-20), with [001] along [1-10-1], in 50.6 Å² and 74 atoms; the film is strained by +3.1% and +0.2% in the plane and −0.9% along its normal", "values": {"valence_offset_eV": -1.77, "conduction_offset_eV": -1.46, "work_of_separation_J_per_m2": 0.46, "shortest_distance_across_A": 2.45, "interface_dipole_eV": -1.31, "alignment": "a broken gap (type III), with the lower conduction edge in InP and the higher valence edge in CsGeI₃"}, "standard_errors": {"valence_offset_eV": 0.2, "conduction_offset_eV": 0.2, "interface_dipole_eV": 0.2}, "definitions": {"valence_offset_eV": "The film's valence edge less the substrate's.", "conduction_offset_eV": "The film's conduction edge less the substrate's.", "work_of_separation_J_per_m2": "The energy to part the interface into two relaxed slabs, with the film still strained.", "shortest_distance_across_A": "The shortest distance between an atom of the substrate and one of the film.", "interface_dipole_eV": "How far joining raises the film's levels against the substrate's, from where a common vacuum level puts them.", "standard_errors": "Rough allowances for tied endings, a field in a slab, charge in r²SCAN's bands or a semimetal's gap on the k-mesh. They aren't statistical, and leave out the method's own error."}, "search": ["the learned potential PET-MAD, with D3's dispersion, relaxed 32 placings, and has a work of separation of 0.50 J/m² for this one", "CsGeI₃ ends, before relaxing and in one cell of its face, in I, CsGeI at 2.1 Å (the cut goes through a plane of I₂, and leaves it partly filled, with I)", "InP ends, before relaxing and in one cell of its face, in InP, InP at 2.1 Å"], "other_endings": [], "bonding": "shortest distance across 2.45 Å (P–Ge, the film's atom first); contacts within 1.17 times their covalent radii and 0.7 Å of both atoms' shortest: P–Ge 2.0 per nm² at 2.45 Å, In–I 4.0 per nm² at 2.94 Å", "structure": {"cell_A": [[5.955, 0.0, 0.0], [0.233, 8.501, 0.0], [0.0, 0.0, 60.48]], "symbols": "I Cs Ge I I I Cs Ge I I I Cs Ge I I I Cs Ge I I I Cs Ge I I I Cs Ge I I In P In P In P In P In P In P In P In P In P In P In P In P In P In P In P In P In P In P In P In P In P In P", "substrate_atoms": 30, "positions_from_the_learned_potential_A": [[3.17, 2.8, 6.5], [0.16, 4.22, 8.66], [3.18, 0.59, 8.09], [5.9, 0.03, 8.18], [3.04, 1.97, 10.47], [3.15, 6.31, 10.41], [6.19, 8.5, 12.52], [3.28, 4.5, 12.52], [6.02, 4.21, 12.52], [3.13, 6.32, 14.58], [3.01, 2.07, 14.62], [6.07, 4.25, 16.69], [3.16, 0.25, 16.69], [6.14, 8.47, 16.69], [3.01, 2.07, 18.75], [3.13, 6.32, 18.79], [6.19, 8.5, 20.85], [3.28, 4.5, 20.85], [6.02, 4.21, 20.85], [3.13, 6.32, 22.92], [3.01, 2.07, 22.96], [6.07, 4.25, 25.02], [3.16, 0.25, 25.02], [6.14, 8.47, 25.02], [3.08, 2.16, 27.08], [3.23, 6.36, 27.19], [0.17, 0.01, 28.68], [1.76, 5.19, 30.96], [3.6, 3.14, 31.05], [3.65, 7.24, 31.17], [5.74, 7.31, 53.34], [0.94, 5.15, 53.98], [2.31, 5.17, 51.79], [3.81, 7.28, 51.71], [5.35, 7.3, 49.63], [0.8, 5.16, 49.69], [2.29, 5.18, 47.6], [3.81, 7.28, 47.6], [5.33, 7.31, 45.54], [0.77, 5.16, 45.54], [2.29, 5.18, 43.48], [3.81, 7.28, 43.48], [5.33, 7.31, 41.42], [0.77, 5.16, 41.42], [2.29, 5.18, 39.36], [3.81, 7.28, 39.36], [5.34, 7.33, 37.33], [0.77, 5.16, 37.29], [2.36, 5.19, 35.27], [3.8, 7.31, 35.29], [5.51, 7.42, 33.45], [0.83, 5.17, 33.19], [5.63, 3.06, 53.34], [0.82, 0.9, 53.98], [2.19, 0.92, 51.79], [3.7, 3.03, 51.71], [5.23, 3.05, 49.63], [0.68, 0.9, 49.69], [2.17, 0.93, 47.6], [3.69, 3.03, 47.6], [5.21, 3.06, 45.54], [0.66, 0.91, 45.54], [2.17, 0.93, 43.48], [3.69, 3.03, 43.48], [5.21, 3.06, 41.42], [0.66, 0.91, 41.42], [2.17, 0.93, 39.36], [3.69, 3.03, 39.36], [5.22, 3.04, 37.33], [0.69, 0.91, 37.27], [2.12, 0.94, 35.13], [3.68, 3.02, 35.28], [5.37, 2.99, 33.4], [0.77, 0.92, 32.94]], "relaxed_positions_A": [[3.17, 2.8, 6.5], [0.16, 4.22, 8.66], [3.18, 0.59, 8.09], [5.9, 0.03, 8.18], [3.04, 1.97, 10.47], [3.15, 6.31, 10.41], [6.19, 8.5, 12.52], [3.28, 4.5, 12.52], [6.02, 4.21, 12.52], [3.13, 6.32, 14.58], [3.01, 2.07, 14.62], [6.07, 4.25, 16.69], [3.16, 0.25, 16.69], [6.14, 8.47, 16.69], [3.01, 2.07, 18.75], [3.13, 6.32, 18.79], [6.19, 8.5, 20.85], [3.28, 4.5, 20.85], [6.02, 4.21, 20.85], [3.13, 6.32, 22.92], [3.01, 2.07, 22.96], [6.07, 4.25, 25.02], [3.16, 0.25, 25.02], [6.14, 8.47, 25.02], [3.09, 2.16, 27.09], [3.21, 6.32, 27.34], [0.16, 0.04, 28.65], [1.81, 5.2, 30.91], [3.65, 3.14, 31.01], [3.66, 7.27, 31.16], [5.74, 7.32, 53.35], [0.94, 5.16, 53.99], [2.3, 5.18, 51.8], [3.81, 7.28, 51.72], [5.34, 7.31, 49.64], [0.8, 5.16, 49.7], [2.29, 5.19, 47.61], [3.81, 7.29, 47.61], [5.32, 7.31, 45.55], [0.77, 5.17, 45.55], [2.29, 5.19, 43.49], [3.81, 7.29, 43.49], [5.32, 7.31, 41.43], [0.77, 5.17, 41.43], [2.29, 5.19, 39.37], [3.81, 7.29, 39.37], [5.35, 7.34, 37.34], [0.78, 5.17, 37.29], [2.35, 5.19, 35.25], [3.8, 7.32, 35.3], [5.51, 7.42, 33.43], [0.84, 5.18, 33.16], [5.62, 3.07, 53.35], [0.82, 0.91, 53.99], [2.19, 0.93, 51.8], [3.69, 3.03, 51.72], [5.23, 3.06, 49.64], [0.68, 0.91, 49.7], [2.17, 0.94, 47.61], [3.69, 3.04, 47.61], [5.21, 3.06, 45.55], [0.66, 0.92, 45.55], [2.17, 0.94, 43.49], [3.69, 3.04, 43.49], [5.21, 3.06, 41.43], [0.66, 0.92, 41.43], [2.17, 0.94, 39.37], [3.69, 3.04, 39.37], [5.22, 3.05, 37.32], [0.69, 0.92, 37.27], [2.11, 0.94, 35.11], [3.68, 3.02, 35.27], [5.38, 3.0, 33.39], [0.78, 0.92, 32.91]], "largest_force_eV_per_A": 0.035}, "notes_on_the_results": {"warnings": ["CsGeI₃'s bare levels, and so the dipole, are those of its partly filled plane, and may be far from a real surface's. So may the line-up, where the crystals hardly bond.", "In r²SCAN's narrower gaps the two crystals' bands overlap, so charge that passes between them may make the offsets too small.", "The joined cell has rearranged, moving an atom of I in CsGeI₃ by 3.2 Å, and another search could end elsewhere."]}, "run_times": ["structure search with the learned potential PET-MAD and D3 (74 atoms): 156 s on 16 vCPUs (AMD EPYC).", "r²SCAN+rVV10 potentials and edges of a bulk crystal in our DFT code, 2 runs (2 to 5 atoms): 13 to 18 s each on 16 vCPUs (AMD EPYC, Intel Xeon).", "HSE06 band edges of a bulk crystal in our DFT code, 2 runs (2 to 5 atoms): 12 to 19 s each on 16 vCPUs (AMD EPYC, Intel Xeon).", "r²SCAN+rVV10 relaxation of a slab in our DFT code, 3 runs (30 to 74 atoms): 55 to 269 s each on 16 vCPUs (AMD EPYC, Intel Xeon).", "r²SCAN+rVV10 single point of a slab in our DFT code, 3 runs (30 to 74 atoms): 23 to 170 s each on 16 vCPUs (AMD EPYC, Intel Xeon)."]}